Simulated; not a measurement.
{"material": "Pnma PbCl₂(001) on Pnma MoO₃(100)", "family": "junctions of semiconductors and insulators", "design": {"substrate": "MoO3", "film": "PbCl2", "fit": 1}, "method": "One abrupt interface between two stoichiometric slabs in vacuum, at 0 K, with the film strained to the substrate. Indices are on the axes of each space group's standard setting. Each crystal was relaxed beforehand in r²SCAN+rVV10 in VASP. The learned potential PET-MAD ranked its faces and endings, and with D3 chose the arrangement, and but for magnetic metals and some other magnets set the film's thinning and inner displacements and each slab's far face, which DFT holds as they are. r²SCAN+rVV10 in our DFT code (PAW, 480 eV, dipole correction) relaxed up to 6 Å on each side of the interface, and the same atoms of each slab alone, for up to three pairs of endings. The values are those of the pair with the highest work of separation less the cost of its two cuts, which is the potential's less what the bare slabs gain in DFT. Band edges are those of the unstrained bulk crystals in HSE06, plus any spin–orbit shift, lined up by the atoms' potentials in each slab's middle, and followed to the interface along any field there. The spin–orbit shifts of PbCl₂ are HSE06's own, on that build. They're how far the whole zone's edges move, against the mean potential, when the coupling is turned on. The spin–orbit shifts of MoO₃ are from r²SCAN in VASP.", "check_against_measurements": {"summary": "The valence offsets were compared with published measurements on 103 pairs, whatever face was measured, and the conduction offsets on 40, many of them derived from measured gaps. They were 0.91 and 0.93 eV off (root mean square). Half of the valence offsets were within 0.38 eV, but 19 missed by over 1 eV, and the worst by 3.9 eV. Sorted afterwards, those with a face that is said to be made neutral by a partly filled plane, or with a warning of a field, did no better than predicting no change, and those with a gap of over 6 eV were about 1.2 eV off. The work and the dipole are unchecked. About a fifth of the library was added after this comparison: most of its magnets, ordered alloys and semimetals, every crystal of over 24 atoms, and those with Pr, Nd or a noble gas.", "properties": {"valence offset": {"bar": "missed, with a mean error in a change of 0.92 eV, against a bar of 0.35 and 1.76 for predicting no change", "least_change_taken_as_resolved": "0.95 eV"}, "conduction offset": {"bar": "missed, with a mean error in a change of 0.70 eV, against a bar of 0.35 and 1.42 for predicting no change", "least_change_taken_as_resolved": "0.95 eV"}}}, "warnings": ["Nothing tests how far the two crystals would react in time, or whether this interface could be grown. Other faces, endings or oxygen contents can give very different values."], "caution": "Some of these results are doubtful; see the notes after them.", "substrate": {"formula": "MoO3", "space_group": "Pnma", "lattice_lengths_A": [13.616, 3.687, 3.901], "face": "(100)", "cells_in_the_ending": 1, "outer_planes_before_relaxing": "O, MoO at 1.8 Å, O at 2.2 Å", "on_the_relaxed_bare_face": "each element's outermost atom lies at a depth of 0.0 Å for O and 1.7 Å for Mo", "hse06_gap_eV": 3.2, "r2scan_rvv10_gap_without_spin_orbit_coupling_eV": 2.25, "spin_orbit_coupling_included": true, "bare_ionisation_energy_eV": 9.53, "bare_electron_affinity_eV": 6.32}, "film": {"formula": "PbCl2", "space_group": "Pnma", "lattice_lengths_A": [7.567, 4.524, 9.055], "face": "(001)", "cells_in_the_ending": 1, "outer_planes_before_relaxing": "Cl, PbCl at 0.7 Å, PbCl at 2.2 Å, Cl at 2.9 Å", "on_the_relaxed_bare_face": "each element's outermost atom lies at a depth of 0.0 Å for Cl and 0.8 Å for Pb", "note": "The lattice lengths are the unstrained crystal's, and the bare levels the strained film's.", "hse06_gap_eV": 4.14, "r2scan_rvv10_gap_without_spin_orbit_coupling_eV": 4.26, "spin_orbit_coupling_included": true, "bare_ionisation_energy_eV": 7.33, "bare_electron_affinity_eV": 3.19}, "fit": "3 cells of PbCl₂(001) on 7 of MoO₃(100), with [1-10] along [012], in 100.7 Å² and 240 atoms; the film is strained by +1.9% and −3.8% in the plane and +0.8% along its normal", "values": {"valence_offset_eV": 2.24, "conduction_offset_eV": 3.17, "work_of_separation_J_per_m2": 0.22, "shortest_distance_across_A": 2.91, "interface_dipole_eV": 0.04, "alignment": "staggered (type II), with the lower conduction edge in MoO₃ and the higher valence edge in PbCl₂"}, "standard_errors": {}, "definitions": {"valence_offset_eV": "The film's valence edge less the substrate's.", "conduction_offset_eV": "The film's conduction edge less the substrate's.", "work_of_separation_J_per_m2": "The energy to part the interface into two relaxed slabs, with the film still strained.", "shortest_distance_across_A": "The shortest distance between an atom of the substrate and one of the film.", "interface_dipole_eV": "How far joining raises the film's levels against the substrate's, from where a common vacuum level puts them."}, "search": ["the learned potential PET-MAD, with D3's dispersion, relaxed 32 placings, and has a work of separation of 0.36 J/m² for this one", "MoO₃ ends, before relaxing and in one cell of its face, in O, MoO at 1.8 Å, O at 2.2 Å", "PbCl₂ ends, before relaxing and in one cell of its face, in Cl, PbCl at 0.7 Å, PbCl at 2.2 Å, Cl at 2.9 Å"], "other_endings": [], "bonding": "shortest distance across 2.91 Å (Cl–O, the film's atom first); contacts within 1.17 times their covalent radii and 0.7 Å of both atoms' shortest: none", "structure": {"cell_A": [[3.687, 7.803, 0.0], [-11.061, 3.901, 0.0], [0.0, 0.0, 51.84]], "symbols": "O Mo O O O O Mo O O Mo O O O O Mo O O Mo O O O O Mo O O Mo O O O O Mo O O Mo O O O O Mo O O Mo O O O O Mo O O Mo O O O O Mo O O Mo O O O O Mo O O Mo O O O O Mo O O Mo O O O O Mo O O Mo O O O O Mo O O Mo O O O O Mo O O Mo O O O O Mo O O Mo O O O O Mo O O Mo O O O O Mo O O Mo O O O O Mo O O Mo O O O O Mo O O Mo O O O O Mo O O Mo O O O O Mo O O Mo O O O O Mo O O Mo O O O O Mo O Cl Pb Cl Cl Pb Cl Cl Pb Cl Cl Pb Cl Cl Pb Cl Cl Pb Cl Cl Pb Cl Cl Pb Cl Cl Pb Cl Cl Pb Cl Cl Pb Cl Cl Pb Cl Cl Pb Cl Cl Pb Cl Cl Pb Cl Cl Pb Cl Cl Pb Cl Cl Pb Cl Cl Pb Cl Cl Pb Cl Cl Pb Cl Cl Pb Cl Cl Pb Cl Cl Pb Cl", "substrate_atoms": 168, "positions_from_the_learned_potential_A": [[-6.45, 4.01, 6.58], [-6.45, 4.18, 8.23], [-6.46, 5.92, 8.45], [-4.61, 3.89, 8.77], [-6.46, 7.8, 10.61], [-4.61, 5.78, 10.91], [-4.61, 7.51, 11.14], [-4.61, 7.67, 12.8], [-6.45, 5.72, 13.4], [-6.45, 5.55, 15.06], [-6.45, 7.72, 15.29], [-4.61, 5.85, 15.59], [-6.45, 5.85, 17.41], [-4.61, 3.98, 17.72], [-4.61, 6.15, 17.95], [-4.61, 5.99, 19.61], [-6.45, 4.04, 20.21], [-6.45, 4.18, 21.86], [-6.45, 5.91, 22.13], [-4.61, 3.88, 22.42], [-6.44, 7.78, 24.38], [-4.61, 5.75, 24.68], [-4.6, 7.48, 24.87], [-4.51, 7.69, 26.54], [-6.45, 7.92, 6.58], [-6.45, 8.09, 8.23], [-6.46, 9.82, 8.45], [-4.61, 7.79, 8.77], [-10.14, 3.9, 10.61], [-4.61, 9.68, 10.91], [-8.3, 3.61, 11.14], [-8.3, 3.77, 12.8], [-6.45, 9.62, 13.4], [-6.45, 9.45, 15.06], [-10.14, 3.82, 15.29], [-4.61, 9.75, 15.59], [-6.45, 9.75, 17.41], [-4.61, 7.89, 17.72], [-4.61, 10.05, 17.95], [-4.61, 9.89, 19.61], [-6.45, 7.94, 20.21], [-6.46, 8.07, 21.87], [-6.45, 9.8, 22.13], [-4.61, 7.78, 22.43], [-10.14, 3.89, 24.35], [-4.62, 9.7, 24.69], [-8.3, 3.62, 24.89], [-8.3, 3.81, 26.57], [-2.77, 4.01, 6.58], [-2.77, 4.18, 8.23], [-2.77, 5.92, 8.45], [-0.93, 3.89, 8.77], [-2.77, 7.8, 10.61], [-0.93, 5.78, 10.91], [-0.92, 7.51, 11.14], [-0.92, 7.67, 12.8], [-2.77, 5.72, 13.4], [-2.77, 5.55, 15.06], [-2.77, 7.72, 15.29], [-0.92, 5.85, 15.59], [-2.77, 5.85, 17.41], [-0.92, 3.98, 17.72], [-0.92, 6.15, 17.95], [-0.92, 5.99, 19.61], [-2.77, 4.04, 20.21], [-2.77, 4.16, 21.87], [-2.76, 5.89, 22.13], [-0.92, 3.87, 22.43], [-2.77, 7.79, 24.34], [-0.92, 5.79, 24.58], [-0.92, 7.5, 24.88], [-0.99, 7.61, 26.56], [-2.77, 7.92, 6.58], [-2.77, 8.09, 8.23], [-2.77, 9.82, 8.45], [-0.93, 7.79, 8.77], [-6.46, 3.9, 10.61], [-4.61, 1.88, 10.91], [-4.61, 3.61, 11.14], [-4.61, 3.77, 12.8], [-2.77, 9.62, 13.4], [-2.77, 9.45, 15.06], [-6.45, 3.82, 15.29], [-4.61, 1.95, 15.59], [-2.77, 9.75, 17.41], [-0.92, 7.89, 17.72], [-4.61, 2.25, 17.95], [-4.61, 2.08, 19.61], [-2.77, 7.94, 20.21], [-2.77, 8.08, 21.86], [-2.77, 9.8, 22.12], [-0.92, 7.78, 22.41], [-6.46, 3.88, 24.35], [-4.61, 1.83, 24.63], [-4.62, 3.57, 24.87], [-4.7, 3.69, 26.53], [-10.14, 4.01, 6.58], [-10.14, 4.18, 8.23], [0.92, 2.02, 8.45], [-8.3, 3.89, 8.77], [0.92, 3.9, 10.61], [-8.3, 5.78, 10.91], [-8.3, 7.51, 11.14], [-8.3, 7.67, 12.8], [-10.14, 5.72, 13.4], [-10.14, 5.55, 15.06], [0.92, 3.82, 15.29], [-8.3, 5.85, 15.59], [0.92, 1.95, 17.41], [-8.3, 3.98, 17.72], [-8.3, 6.15, 17.95], [-8.3, 5.99, 19.61], [-10.14, 4.04, 20.21], [-10.14, 4.17, 21.87], [0.92, 2.0, 22.12], [-8.3, 3.88, 22.42], [0.91, 3.87, 24.35], [-8.29, 5.77, 24.64], [-8.3, 7.51, 24.89], [-8.36, 7.66, 26.55], [0.92, 4.01, 6.58], [0.92, 4.18, 8.23], [0.92, 5.92, 8.45], [-8.3, 7.79, 8.77], [0.92, 7.8, 10.61], [-8.3, 9.68, 10.91], [2.76, 7.51, 11.14], [2.77, 7.67, 12.8], [0.92, 5.72, 13.4], [0.92, 5.55, 15.06], [0.92, 7.72, 15.29], [-8.3, 9.75, 15.59], [0.92, 5.85, 17.41], [-8.3, 7.89, 17.72], [2.77, 6.15, 17.95], [2.77, 5.99, 19.61], [0.92, 4.04, 20.21], [0.92, 4.18, 21.86], [0.92, 5.91, 22.12], [-8.3, 7.77, 22.41], [0.93, 7.78, 24.38], [-8.3, 9.62, 24.57], [2.77, 7.45, 24.86], [2.85, 7.5, 26.53], [0.92, 7.92, 6.58], [0.92, 8.09, 8.23], [-2.77, 2.02, 8.45], [2.76, 7.79, 8.77], [-2.77, 3.9, 10.61], [-0.93, 1.88, 10.91], [-0.92, 3.61, 11.14], [-0.92, 3.77, 12.8], [-2.77, 1.82, 13.4], [-2.77, 1.65, 15.06], [-2.77, 3.82, 15.29], [-0.92, 1.95, 15.59], [-2.77, 1.95, 17.41], [2.77, 7.89, 17.72], [-0.92, 2.25, 17.95], [-0.92, 2.08, 19.61], [0.92, 7.94, 20.21], [0.92, 8.07, 21.87], [-2.77, 2.0, 22.13], [2.76, 7.79, 22.43], [-2.77, 3.87, 24.36], [-0.93, 1.87, 24.79], [-0.93, 3.61, 24.88], [-0.89, 3.93, 26.54], [-6.72, 3.54, 45.26], [2.06, 6.38, 44.48], [-10.14, 4.11, 44.57], [-6.98, 8.84, 43.02], [-4.53, 10.4, 43.01], [0.77, 5.57, 42.2], [-7.26, 11.39, 40.65], [-7.62, 8.44, 40.03], [-7.66, 2.95, 39.82], [1.49, 6.03, 38.46], [-9.61, 4.44, 38.26], [-6.29, 9.28, 37.64], [-6.9, 3.43, 36.09], [2.07, 6.39, 35.46], [-10.18, 4.08, 35.26], [-7.05, 8.8, 33.9], [-4.55, 10.4, 33.69], [0.72, 5.54, 33.16], [-7.09, 11.47, 31.56], [-7.47, 8.53, 30.65], [-7.49, 3.05, 30.73], [1.64, 6.15, 29.19], [-9.45, 4.5, 29.19], [-6.04, 9.5, 28.49], [-0.58, 7.44, 45.26], [-6.54, 6.38, 44.48], [-3.99, 8.02, 44.57], [-4.52, 4.94, 43.02], [-2.07, 6.5, 43.01], [-7.83, 5.57, 42.2], [-4.8, 7.49, 40.65], [-5.17, 4.54, 40.03], [-1.52, 6.85, 39.82], [-7.11, 6.03, 38.46], [-3.47, 8.34, 38.26], [-3.83, 5.38, 37.64], [-0.75, 7.33, 36.09], [-6.54, 6.39, 35.46], [-4.04, 7.99, 35.26], [-4.59, 4.9, 33.9], [-2.09, 6.49, 33.69], [-7.87, 5.52, 33.17], [-4.67, 7.59, 31.51], [-5.02, 4.6, 30.68], [-1.38, 6.99, 30.79], [-6.91, 6.1, 29.13], [-3.36, 8.38, 29.16], [-3.45, 5.55, 28.55], [-9.18, 7.44, 45.26], [-4.09, 2.48, 44.48], [-1.53, 4.11, 44.57], [-2.06, 1.04, 43.02], [0.39, 2.6, 43.01], [-1.69, 9.48, 42.2], [-2.35, 3.59, 40.65], [0.98, 8.44, 40.03], [0.94, 2.95, 39.82], [-4.65, 2.13, 38.46], [-1.01, 4.44, 38.26], [-1.37, 1.47, 37.64], [-9.36, 7.33, 36.09], [-4.08, 2.49, 35.46], [-1.58, 4.08, 35.26], [-2.13, 1.0, 33.9], [0.37, 2.59, 33.69], [-1.74, 9.45, 33.16], [-2.19, 3.68, 31.62], [1.11, 8.52, 30.75], [1.17, 3.04, 30.79], [-4.49, 2.19, 29.23], [-0.83, 4.53, 29.27], [-1.08, 1.73, 28.63]], "relaxed_positions_A": [[-6.45, 4.01, 6.58], [-6.45, 4.18, 8.23], [-6.46, 5.92, 8.45], [-4.61, 3.89, 8.77], [-6.46, 7.8, 10.61], [-4.61, 5.78, 10.91], [-4.61, 7.51, 11.14], [-4.61, 7.67, 12.8], [-6.45, 5.72, 13.4], [-6.45, 5.55, 15.06], [-6.45, 7.72, 15.29], [-4.61, 5.85, 15.59], [-6.45, 5.85, 17.41], [-4.61, 3.98, 17.72], [-4.61, 6.15, 17.95], [-4.61, 5.99, 19.61], [-6.45, 4.04, 20.21], [-6.45, 4.2, 21.87], [-6.45, 5.93, 22.1], [-4.61, 3.9, 22.39], [-6.45, 7.8, 24.26], [-4.61, 5.76, 24.56], [-4.6, 7.5, 24.75], [-4.5, 7.7, 26.4], [-6.45, 7.92, 6.58], [-6.45, 8.09, 8.23], [-6.46, 9.82, 8.45], [-4.61, 7.79, 8.77], [-10.14, 3.9, 10.61], [-4.61, 9.68, 10.91], [-8.3, 3.61, 11.14], [-8.3, 3.77, 12.8], [-6.45, 9.62, 13.4], [-6.45, 9.45, 15.06], [-10.14, 3.82, 15.29], [-4.61, 9.75, 15.59], [-6.45, 9.75, 17.41], [-4.61, 7.89, 17.72], [-4.61, 10.05, 17.95], [-4.61, 9.89, 19.61], [-6.45, 7.94, 20.21], [-6.45, 8.1, 21.87], [-6.45, 9.83, 22.1], [-4.61, 7.8, 22.41], [-10.14, 3.9, 24.21], [-4.61, 9.68, 24.55], [-8.3, 3.61, 24.75], [-8.28, 3.81, 26.42], [-2.77, 4.01, 6.58], [-2.77, 4.18, 8.23], [-2.77, 5.92, 8.45], [-0.93, 3.89, 8.77], [-2.77, 7.8, 10.61], [-0.93, 5.78, 10.91], [-0.92, 7.51, 11.14], [-0.92, 7.67, 12.8], [-2.77, 5.72, 13.4], [-2.77, 5.55, 15.06], [-2.77, 7.72, 15.29], [-0.92, 5.85, 15.59], [-2.77, 5.85, 17.41], [-0.92, 3.98, 17.72], [-0.92, 6.15, 17.95], [-0.92, 5.99, 19.61], [-2.77, 4.04, 20.21], [-2.77, 4.2, 21.87], [-2.77, 5.93, 22.09], [-0.93, 3.89, 22.41], [-2.77, 7.8, 24.2], [-0.92, 5.79, 24.48], [-0.93, 7.51, 24.77], [-1.01, 7.61, 26.44], [-2.77, 7.92, 6.58], [-2.77, 8.09, 8.23], [-2.77, 9.82, 8.45], [-0.93, 7.79, 8.77], [-6.46, 3.9, 10.61], [-4.61, 1.88, 10.91], [-4.61, 3.61, 11.14], [-4.61, 3.77, 12.8], [-2.77, 9.62, 13.4], [-2.77, 9.45, 15.06], [-6.45, 3.82, 15.29], [-4.61, 1.95, 15.59], [-2.77, 9.75, 17.41], [-0.92, 7.89, 17.72], [-4.61, 2.25, 17.95], [-4.61, 2.08, 19.61], [-2.77, 7.94, 20.21], [-2.76, 8.1, 21.87], [-2.77, 9.83, 22.09], [-0.92, 7.8, 22.39], [-6.46, 3.9, 24.2], [-4.61, 1.85, 24.52], [-4.63, 3.59, 24.75], [-4.73, 3.72, 26.4], [-10.14, 4.01, 6.58], [-10.14, 4.18, 8.23], [0.92, 2.02, 8.45], [-8.3, 3.89, 8.77], [0.92, 3.9, 10.61], [-8.3, 5.78, 10.91], [-8.3, 7.51, 11.14], [-8.3, 7.67, 12.8], [-10.14, 5.72, 13.4], [-10.14, 5.55, 15.06], [0.92, 3.82, 15.29], [-8.3, 5.85, 15.59], [0.92, 1.95, 17.41], [-8.3, 3.98, 17.72], [-8.3, 6.15, 17.95], [-8.3, 5.99, 19.61], [-10.14, 4.04, 20.21], [-10.14, 4.2, 21.87], [0.92, 2.03, 22.09], [-8.3, 3.9, 22.4], [0.91, 3.89, 24.19], [-8.3, 5.78, 24.53], [-8.31, 7.51, 24.77], [-8.4, 7.67, 26.42], [0.92, 4.01, 6.58], [0.92, 4.18, 8.23], [0.92, 5.92, 8.45], [-8.3, 7.79, 8.77], [0.92, 7.8, 10.61], [-8.3, 9.68, 10.91], [2.76, 7.51, 11.14], [2.77, 7.67, 12.8], [0.92, 5.72, 13.4], [0.92, 5.55, 15.06], [0.92, 7.72, 15.29], [-8.3, 9.75, 15.59], [0.92, 5.85, 17.41], [-8.3, 7.89, 17.72], [2.77, 6.15, 17.95], [2.77, 5.99, 19.61], [0.92, 4.04, 20.21], [0.92, 4.2, 21.87], [0.92, 5.93, 22.1], [-8.29, 7.79, 22.38], [0.93, 7.8, 24.28], [-8.3, 9.65, 24.47], [2.78, 7.47, 24.77], [2.87, 7.53, 26.42], [0.92, 7.92, 6.58], [0.92, 8.09, 8.23], [-2.77, 2.02, 8.45], [2.76, 7.79, 8.77], [-2.77, 3.9, 10.61], [-0.93, 1.88, 10.91], [-0.92, 3.61, 11.14], [-0.92, 3.77, 12.8], [-2.77, 1.82, 13.4], [-2.77, 1.65, 15.06], [-2.77, 3.82, 15.29], [-0.92, 1.95, 15.59], [-2.77, 1.95, 17.41], [2.77, 7.89, 17.72], [-0.92, 2.25, 17.95], [-0.92, 2.08, 19.61], [0.92, 7.94, 20.21], [0.92, 8.1, 21.87], [-2.77, 2.03, 22.1], [2.76, 7.81, 22.4], [-2.77, 3.89, 24.25], [-0.92, 1.87, 24.65], [-0.92, 3.61, 24.75], [-0.87, 3.91, 26.39], [-6.68, 3.59, 45.15], [2.09, 6.43, 44.37], [-10.1, 4.16, 44.46], [-6.94, 8.89, 42.91], [-4.49, 10.45, 42.9], [0.81, 5.62, 42.09], [-7.23, 11.44, 40.53], [-7.59, 8.49, 39.92], [-7.63, 2.99, 39.71], [1.53, 6.08, 38.35], [-9.58, 4.49, 38.15], [-6.25, 9.33, 37.53], [-6.86, 3.48, 35.97], [2.1, 6.44, 35.35], [-10.15, 4.13, 35.15], [-7.01, 8.85, 33.79], [-4.51, 10.44, 33.58], [0.76, 5.6, 32.95], [-7.16, 11.49, 31.44], [-7.54, 8.54, 30.63], [-7.56, 3.07, 30.59], [1.58, 6.17, 29.11], [-9.56, 4.5, 29.14], [-6.12, 9.48, 28.34], [-0.54, 7.49, 45.15], [-6.51, 6.43, 44.37], [-3.96, 8.06, 44.46], [-4.48, 4.99, 42.91], [-2.03, 6.55, 42.9], [-7.8, 5.62, 42.09], [-4.77, 7.54, 40.53], [-5.13, 4.59, 39.92], [-1.48, 6.9, 39.71], [-7.07, 6.08, 38.35], [-3.43, 8.39, 38.15], [-3.79, 5.42, 37.53], [-0.72, 7.38, 35.97], [-6.5, 6.44, 35.35], [-4.0, 8.04, 35.15], [-4.56, 4.95, 33.79], [-2.06, 6.54, 33.58], [-7.82, 5.58, 32.96], [-4.72, 7.6, 31.42], [-5.1, 4.62, 30.67], [-1.42, 7.0, 30.65], [-6.98, 6.1, 29.06], [-3.42, 8.4, 29.14], [-3.51, 5.55, 28.44], [-9.14, 7.49, 45.15], [-4.05, 2.53, 44.37], [-1.5, 4.16, 44.46], [-2.02, 1.09, 42.91], [0.43, 2.65, 42.9], [-1.65, 9.53, 42.09], [-2.31, 3.64, 40.53], [1.01, 8.49, 39.92], [0.98, 2.99, 39.71], [-4.61, 2.18, 38.35], [-0.97, 4.49, 38.15], [-1.34, 1.52, 37.53], [-9.32, 7.38, 35.97], [-4.04, 2.54, 35.35], [-1.54, 4.13, 35.15], [-2.1, 1.05, 33.79], [0.4, 2.64, 33.58], [-1.7, 9.52, 32.96], [-2.24, 3.7, 31.52], [1.04, 8.54, 30.73], [1.13, 3.03, 30.64], [-4.58, 2.23, 29.17], [-0.91, 4.53, 29.24], [-1.2, 1.73, 28.5]], "largest_force_eV_per_A": 0.079}, "notes_on_the_results": {"warnings": ["The comparison with measurements had no search of the whole zone, and took every spin–orbit shift from r²SCAN, so it doesn't test how the edges of PbCl₂ are found here."]}, "run_times": ["structure search with the learned potential PET-MAD and D3 (240 atoms): 832 s on 16 vCPUs (AMD EPYC).", "r²SCAN+rVV10 potentials and edges of a bulk crystal in our DFT code, 2 runs (12 to 16 atoms): 6 s each on 16 vCPUs (AMD EPYC).", "HSE06 band edges of a bulk crystal in our DFT code, 2 runs (12 to 16 atoms): 9 to 13 s each on 16 vCPUs (AMD EPYC, Intel Xeon).", "r²SCAN+rVV10 relaxation of a slab in our DFT code, 3 runs (72 to 240 atoms): 55 to 1,948 s each on 16 vCPUs (Intel Xeon).", "r²SCAN+rVV10 single point of a slab in our DFT code, 3 runs (72 to 240 atoms): 28 to 337 s each on 16 vCPUs (AMD EPYC, Intel Xeon).", "HSE06 band edges of MoO₃, at listed points and over the zone, in our DFT code (16 atoms): 18 s on 16 vCPUs (Intel Xeon).", "HSE06 band edges of PbCl₂, at listed points and over the zone, in our DFT code (12 atoms): 16 s on 16 vCPUs (AMD EPYC).", "HSE06 band edges of PbCl₂ over the zone, without and with spin–orbit coupling, each started from r²SCAN, in our DFT code (12 atoms): 79 s on 16 vCPUs (Intel Xeon)."]}